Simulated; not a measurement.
{"material": "Fm-3m Na₂Se(110) on P2₁/c Ba₃As₁₄(001)", "family": "junctions of semiconductors and insulators", "design": {"substrate": "Ba3As14", "film": "Na2Se", "fit": 1}, "method": "One abrupt interface between two stoichiometric slabs in vacuum, at 0 K, with the film strained to the substrate. Indices are on the axes of each space group's standard setting. Each crystal was relaxed beforehand in r²SCAN+rVV10 in VASP. The learned potential PET-MAD ranked its faces and endings, and with D3 chose the arrangement, and but for magnetic metals and some other magnets set the film's thinning and inner displacements and each slab's far face, which DFT holds as they are. r²SCAN+rVV10 in our DFT code (PAW, 480 eV, dipole correction) relaxed up to 6 Å on each side of the interface, and the same atoms of each slab alone, for up to three pairs of endings. The values are those of the pair with the highest work of separation less the cost of its two cuts, which is the potential's less what the bare slabs gain in DFT. Band edges are those of the unstrained bulk crystals in HSE06, plus any spin–orbit shift from r²SCAN in VASP, lined up by the atoms' potentials in each slab's middle, and followed to the interface along any field there.", "check_against_measurements": {"summary": "The valence offsets were compared with published measurements on 103 pairs, whatever face was measured, and the conduction offsets on 40, many of them derived from measured gaps. They were 0.91 and 0.93 eV off (root mean square). Half of the valence offsets were within 0.38 eV, but 19 missed by over 1 eV, and the worst by 3.9 eV. Sorted afterwards, those with a face that is said to be made neutral by a partly filled plane, or with a warning of a field, did no better than predicting no change, and those with a gap of over 6 eV were about 1.2 eV off. The work and the dipole are unchecked. About a fifth of the library was added after this comparison: most of its magnets, ordered alloys and semimetals, every crystal of over 24 atoms, and those with Pr, Nd or a noble gas.", "properties": {"valence offset": {"bar": "missed, with a mean error in a change of 0.92 eV, against a bar of 0.35 and 1.76 for predicting no change", "least_change_taken_as_resolved": "0.95 eV"}, "conduction offset": {"bar": "missed, with a mean error in a change of 0.70 eV, against a bar of 0.35 and 1.42 for predicting no change", "least_change_taken_as_resolved": "0.95 eV"}}}, "known_limit": "Our DFT code often warns that a k-mesh, which is shifted off Γ, lacks the crystal's symmetry. For 107 bulk crystals with that warning, the HSE06 gaps were within 0.1 eV of VASP's. Its effect on the slabs is untested.", "warnings": ["Only those faces of Ba₃As₁₄ that have small cells were tried, so it may have one of lower energy.", "Nothing tests how far the two crystals would react in time, or whether this interface could be grown. Other faces, endings or oxygen contents can give very different values."], "caution": "Some of these results are doubtful; see the notes after them.", "substrate": {"formula": "Ba3As14", "space_group": "P2_1/c", "lattice_lengths_A": [6.878, 13.681, 12.175], "face": "(001)", "cells_in_the_ending": 1, "outer_planes_before_relaxing": "As₂, As₂ at 0.5 Å, As at 1.5 Å, BaAs at 2.4 Å (the cut goes through a plane of BaAs₃, and leaves it partly filled, with As₂)", "on_the_relaxed_bare_face": "each element's outermost atom lies at a depth of 0.0 Å for As and 2.5 Å for Ba", "hse06_gap_eV": 1.76, "r2scan_rvv10_gap_without_spin_orbit_coupling_eV": 1.4, "spin_orbit_coupling_included": true, "bare_ionisation_energy_eV": 6.02, "bare_electron_affinity_eV": 4.26}, "film": {"formula": "Na2Se", "space_group": "Fm-3m", "lattice_lengths_A": [6.736, 6.736, 6.736], "face": "(110)", "cells_in_the_ending": 1, "outer_planes_before_relaxing": "Na₂Se, Na₂Se at 2.4 Å", "on_the_relaxed_bare_face": "each element's outermost atom lies at a depth of 0.0 Å for Na and 0.0 Å for Se", "note": "The lattice lengths are the unstrained crystal's, and the bare levels the strained film's.", "hse06_gap_eV": 2.95, "r2scan_rvv10_gap_without_spin_orbit_coupling_eV": 2.66, "spin_orbit_coupling_included": true, "bare_ionisation_energy_eV": 5.22, "bare_electron_affinity_eV": 2.27}, "fit": "3 cells of Na₂Se(110) on 1 of Ba₃As₁₄(001), with [001] along [100], in 94.1 Å² and 157 atoms; the film is strained by +2.1% and −4.2% in the plane and +0.8% along its normal", "values": {"valence_offset_eV": -0.07, "conduction_offset_eV": 1.12, "work_of_separation_J_per_m2": 0.25, "shortest_distance_across_A": 2.71, "interface_dipole_eV": -0.87, "alignment": "between types I and II, as the two valence edges are nearly level"}, "standard_errors": {}, "definitions": {"valence_offset_eV": "The film's valence edge less the substrate's.", "conduction_offset_eV": "The film's conduction edge less the substrate's.", "work_of_separation_J_per_m2": "The energy to part the interface into two relaxed slabs, with the film still strained.", "shortest_distance_across_A": "The shortest distance between an atom of the substrate and one of the film.", "interface_dipole_eV": "How far joining raises the film's levels against the substrate's, from where a common vacuum level puts them."}, "search": ["the learned potential PET-MAD, with D3's dispersion, relaxed 32 placings, and has a work of separation of 0.30 J/m² for this one", "Ba₃As₁₄ ends, before relaxing and in one cell of its face, in As₂, As₂ at 0.5 Å, As at 1.5 Å, BaAs at 2.4 Å (the cut goes through a plane of BaAs₃, and leaves it partly filled, with As₂)", "Na₂Se ends, before relaxing and in one cell of its face, in Na₂Se, Na₂Se at 2.4 Å"], "other_endings": [], "bonding": "shortest distance across 2.71 Å (Se–As, the film's atom first); contacts within 1.17 times their covalent radii and 0.7 Å of both atoms' shortest: Se–As 1.1 per nm² at 2.71 Å, Na–As 4.3 per nm² at 2.88–3.30 Å", "structure": {"cell_A": [[6.878, 0.0, 0.0], [0.0, 13.681, 0.0], [0.0, 0.0, 60.48]], "symbols": "As As As As As Ba As As Ba As As Ba As As As As As As As As As As Ba As As Ba As As Ba As As As As As As As As As As Ba As As Ba As As Ba As As As As As As As As As As Ba As As Ba As As Ba As As As As As As As As As As Ba As As Ba As As Ba As As As As As Na Na Se Na Na Se Na Na Se Na Na Se Na Na Se Na Na Se Na Na Se Na Na Se Na Na Se Na Na Se Na Na Se Na Na Se Na Na Se Na Na Se Na Na Se Na Na Se Na Na Se Na Na Se Na Na Se Na Na Se Na Na Se Na Na Se Na Na Se Na Na Se", "substrate_atoms": 85, "positions_from_the_learned_potential_A": [[4.5, 4.13, 7.14], [2.94, 2.39, 6.89], [6.38, 0.87, 7.5], [4.13, 0.27, 7.21], [6.06, 3.02, 8.59], [2.2, 4.53, 9.46], [2.97, 1.21, 9.18], [4.57, 2.4, 10.45], [0.15, 0.08, 10.63], [2.19, 11.07, 10.93], [3.77, 12.56, 11.91], [4.75, 9.08, 12.25], [0.85, 3.05, 12.04], [6.14, 4.86, 12.07], [2.92, 6.11, 12.43], [0.65, 6.89, 12.51], [0.81, 10.69, 12.89], [2.56, 3.9, 13.5], [2.63, 0.05, 13.83], [0.4, 12.86, 13.93], [4.06, 11.73, 14.31], [2.52, 9.88, 14.38], [5.49, 2.14, 14.42], [6.44, 5.76, 14.42], [1.14, 4.29, 15.44], [3.39, 6.84, 15.7], [5.64, 9.39, 15.96], [0.34, 7.92, 16.98], [1.29, 11.55, 16.99], [4.27, 3.81, 17.02], [2.72, 1.95, 17.1], [6.39, 0.82, 17.47], [4.15, 13.63, 17.57], [4.25, 9.83, 17.92], [5.99, 2.99, 18.52], [6.09, 6.79, 18.86], [3.85, 7.66, 18.97], [0.64, 8.79, 19.34], [5.97, 10.65, 19.42], [2.07, 4.7, 19.45], [3.02, 1.08, 19.46], [4.59, 2.55, 20.48], [6.85, 0.0, 20.74], [2.22, 11.13, 20.99], [3.8, 12.6, 22.01], [4.74, 8.98, 22.02], [0.84, 3.04, 22.05], [6.18, 4.89, 22.13], [2.96, 6.02, 22.5], [0.73, 6.89, 22.61], [0.82, 10.69, 22.95], [2.57, 3.85, 23.55], [2.67, 0.05, 23.9], [0.43, 12.86, 24.0], [4.09, 11.73, 24.37], [2.55, 9.88, 24.45], [5.53, 2.14, 24.48], [6.47, 5.76, 24.49], [1.17, 4.29, 25.51], [3.42, 6.84, 25.77], [5.68, 9.39, 26.03], [0.37, 7.92, 27.05], [1.32, 11.55, 27.05], [4.3, 3.81, 27.09], [2.75, 1.95, 27.16], [6.42, 0.82, 27.54], [4.15, 0.0, 27.78], [4.25, 9.79, 27.98], [6.04, 3.02, 28.55], [6.15, 6.79, 28.95], [3.89, 7.59, 29.04], [0.67, 8.81, 29.4], [5.98, 10.64, 29.44], [2.08, 4.62, 29.22], [3.09, 1.19, 29.67], [4.69, 2.73, 30.55], [6.73, 0.01, 30.79], [2.11, 11.23, 30.94], [3.88, 12.49, 31.9], [4.6, 9.19, 32.02], [0.81, 10.86, 33.01], [3.01, 13.63, 33.87], [0.69, 13.12, 33.91], [4.23, 11.54, 34.48], [2.48, 9.82, 34.39], [3.23, 11.62, 53.58], [0.06, 11.62, 53.59], [1.65, 0.21, 53.56], [6.84, 0.21, 51.22], [3.33, 0.21, 51.23], [5.09, 11.61, 51.32], [3.4, 11.61, 48.85], [6.78, 11.61, 48.85], [1.65, 0.21, 48.85], [6.84, 0.21, 46.45], [3.34, 0.21, 46.45], [5.09, 11.61, 46.45], [3.4, 11.61, 44.05], [6.78, 11.61, 44.05], [1.65, 0.21, 44.05], [6.84, 0.21, 41.65], [3.34, 0.21, 41.65], [5.09, 11.61, 41.65], [3.3, 11.62, 39.35], [6.79, 11.6, 39.29], [1.61, 0.21, 39.22], [6.7, 0.18, 36.7], [3.37, 0.28, 36.89], [4.99, 11.59, 37.09], [3.23, 2.49, 53.58], [0.06, 2.5, 53.59], [1.65, 4.78, 53.56], [6.84, 4.77, 51.22], [3.33, 4.77, 51.23], [5.09, 2.49, 51.32], [3.4, 2.49, 48.85], [6.78, 2.49, 48.85], [1.65, 4.77, 48.85], [6.84, 4.77, 46.45], [3.34, 4.77, 46.45], [5.09, 2.49, 46.45], [3.4, 2.49, 44.05], [6.78, 2.49, 44.05], [1.65, 4.77, 44.05], [6.84, 4.77, 41.65], [3.34, 4.77, 41.65], [5.09, 2.49, 41.65], [3.4, 2.49, 39.27], [6.77, 2.48, 39.25], [1.67, 4.78, 39.18], [6.71, 4.75, 36.9], [3.54, 4.81, 36.88], [5.08, 2.49, 36.97], [3.23, 7.05, 53.58], [0.06, 7.06, 53.59], [1.65, 9.34, 53.56], [6.84, 9.33, 51.22], [3.33, 9.33, 51.23], [5.09, 7.05, 51.32], [3.4, 7.05, 48.85], [6.78, 7.05, 48.85], [1.65, 9.33, 48.85], [6.84, 9.33, 46.45], [3.34, 9.33, 46.45], [5.09, 7.05, 46.45], [3.4, 7.05, 44.05], [6.78, 7.05, 44.05], [1.65, 9.33, 44.05], [6.84, 9.33, 41.65], [3.34, 9.33, 41.65], [5.09, 7.05, 41.65], [3.44, 7.04, 39.26], [6.78, 7.08, 39.22], [1.64, 9.32, 39.26], [0.04, 9.41, 36.61], [3.46, 9.24, 37.04], [5.19, 7.09, 36.85]], "relaxed_positions_A": [[4.5, 4.13, 7.14], [2.94, 2.39, 6.89], [6.38, 0.87, 7.5], [4.13, 0.27, 7.21], [6.06, 3.02, 8.59], [2.2, 4.53, 9.46], [2.97, 1.21, 9.18], [4.57, 2.4, 10.45], [0.15, 0.08, 10.63], [2.19, 11.07, 10.93], [3.77, 12.56, 11.91], [4.75, 9.08, 12.25], [0.85, 3.05, 12.04], [6.14, 4.86, 12.07], [2.92, 6.11, 12.43], [0.65, 6.89, 12.51], [0.81, 10.69, 12.89], [2.56, 3.9, 13.5], [2.63, 0.05, 13.83], [0.4, 12.86, 13.93], [4.06, 11.73, 14.31], [2.52, 9.88, 14.38], [5.49, 2.14, 14.42], [6.44, 5.76, 14.42], [1.14, 4.29, 15.44], [3.39, 6.84, 15.7], [5.64, 9.39, 15.96], [0.34, 7.92, 16.98], [1.29, 11.55, 16.99], [4.27, 3.81, 17.02], [2.72, 1.95, 17.1], [6.39, 0.82, 17.47], [4.15, 13.63, 17.57], [4.25, 9.83, 17.92], [5.99, 2.99, 18.52], [6.09, 6.79, 18.86], [3.85, 7.66, 18.97], [0.64, 8.79, 19.34], [5.97, 10.65, 19.42], [2.07, 4.7, 19.45], [3.02, 1.08, 19.46], [4.59, 2.55, 20.48], [6.85, 0.0, 20.74], [2.22, 11.13, 20.99], [3.8, 12.6, 22.01], [4.74, 8.98, 22.02], [0.84, 3.04, 22.05], [6.18, 4.89, 22.13], [2.96, 6.02, 22.5], [0.73, 6.89, 22.61], [0.82, 10.69, 22.95], [2.57, 3.85, 23.55], [2.67, 0.05, 23.9], [0.43, 12.86, 24.0], [4.09, 11.73, 24.37], [2.55, 9.88, 24.45], [5.53, 2.14, 24.48], [6.47, 5.76, 24.49], [1.17, 4.29, 25.51], [3.42, 6.84, 25.77], [5.68, 9.39, 26.03], [0.37, 7.92, 27.05], [1.32, 11.55, 27.05], [4.3, 3.81, 27.09], [2.75, 1.95, 27.16], [6.42, 0.82, 27.54], [4.16, 0.01, 27.77], [4.25, 9.77, 27.99], [6.05, 3.01, 28.53], [6.15, 6.79, 28.95], [3.88, 7.58, 29.04], [0.67, 8.82, 29.4], [5.98, 10.66, 29.41], [2.08, 4.6, 29.23], [3.16, 1.12, 29.72], [4.73, 2.73, 30.55], [6.73, -0.01, 30.82], [2.11, 11.2, 30.92], [3.82, 12.57, 31.86], [4.62, 9.26, 32.03], [0.8, 10.82, 32.98], [2.91, 13.65, 33.84], [0.63, 13.04, 33.94], [4.17, 11.57, 34.51], [2.45, 9.84, 34.42], [3.22, 11.61, 53.61], [0.05, 11.61, 53.61], [1.64, 0.21, 53.58], [6.84, 0.21, 51.25], [3.32, 0.21, 51.25], [5.08, 11.61, 51.34], [3.39, 11.61, 48.88], [6.77, 11.61, 48.88], [1.65, 0.21, 48.88], [6.83, 0.21, 46.48], [3.33, 0.21, 46.48], [5.09, 11.61, 46.48], [3.39, 11.61, 44.08], [6.77, 11.61, 44.08], [1.65, 0.21, 44.08], [6.83, 0.21, 41.68], [3.33, 0.21, 41.68], [5.09, 11.61, 41.68], [3.31, 11.62, 39.36], [6.79, 11.6, 39.31], [1.62, 0.21, 39.22], [6.72, 0.18, 36.75], [3.38, 0.27, 36.88], [5.0, 11.58, 37.09], [3.22, 2.49, 53.61], [0.05, 2.49, 53.61], [1.64, 4.77, 53.58], [6.84, 4.77, 51.25], [3.32, 4.77, 51.25], [5.08, 2.49, 51.34], [3.39, 2.49, 48.88], [6.77, 2.49, 48.88], [1.65, 4.77, 48.88], [6.83, 4.77, 46.48], [3.33, 4.77, 46.48], [5.09, 2.49, 46.48], [3.39, 2.49, 44.08], [6.77, 2.49, 44.08], [1.65, 4.77, 44.08], [6.83, 4.77, 41.68], [3.33, 4.77, 41.68], [5.09, 2.49, 41.68], [3.41, 2.49, 39.27], [6.76, 2.48, 39.26], [1.67, 4.78, 39.19], [6.73, 4.75, 36.89], [3.54, 4.8, 36.89], [5.1, 2.48, 36.95], [3.22, 7.05, 53.61], [0.05, 7.05, 53.61], [1.64, 9.33, 53.58], [6.84, 9.33, 51.25], [3.32, 9.33, 51.25], [5.08, 7.05, 51.34], [3.39, 7.05, 48.88], [6.77, 7.05, 48.88], [1.65, 9.33, 48.88], [6.83, 9.33, 46.48], [3.33, 9.33, 46.48], [5.09, 7.05, 46.48], [3.39, 7.05, 44.08], [6.77, 7.05, 44.08], [1.65, 9.33, 44.08], [6.83, 9.33, 41.68], [3.33, 9.33, 41.68], [5.09, 7.05, 41.68], [3.45, 7.03, 39.27], [6.78, 7.08, 39.22], [1.64, 9.32, 39.28], [0.04, 9.41, 36.63], [3.45, 9.23, 37.06], [5.19, 7.09, 36.83]], "largest_force_eV_per_A": 0.076}, "notes_on_the_results": {"warnings": ["Alone, the slab of Ba₃As₁₄ has states deep in its gap, as a face that isn't fully reconstructed does. Its bare levels, the dipole and the work may therefore be far from a real surface's, and so may the line-up where the crystals hardly bond."]}, "run_times": ["structure search with the learned potential PET-MAD and D3 (157 atoms): 266 s on 16 vCPUs (AMD EPYC).", "r²SCAN+rVV10 potentials and edges of a bulk crystal in our DFT code, 2 runs (3 to 34 atoms): 4 to 16 s each on 16 vCPUs (AMD EPYC).", "HSE06 band edges of a bulk crystal in our DFT code (34 atoms): 66 s on 60 vCPUs (Intel Xeon).", "HSE06 band edges of a bulk crystal in our DFT code (3 atoms): 5 s on 16 vCPUs (AMD EPYC).", "r²SCAN+rVV10 relaxation of a slab in our DFT code, 3 runs (72 to 157 atoms): 44 to 975 s each on 16 vCPUs (AMD EPYC, Intel Xeon).", "r²SCAN+rVV10 single point of a slab in our DFT code, 3 runs (72 to 157 atoms): 35 to 645 s each on 16 vCPUs (Intel Xeon)."]}